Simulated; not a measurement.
{"material": "Fm-3m Rh(110) on P31c Si₃N₄(10-10)", "family": "metals on semiconductors and insulators", "design": {"substrate": "Si3N4 P31c", "film": "Rh", "fit": 1}, "method": "One abrupt interface between two stoichiometric slabs in vacuum, at 0 K, with the film strained to the substrate. Indices are on the axes of each space group's standard setting. Each crystal was relaxed beforehand in r²SCAN+rVV10 in VASP. The learned potential PET-MAD ranked its faces and endings, and with D3 chose the arrangement, and but for magnetic metals and some other magnets set the film's thinning and inner displacements and each slab's far face, which DFT holds as they are. r²SCAN+rVV10 in our DFT code (PAW, 480 eV, dipole correction) relaxed up to 6 Å on each side of the interface, and the same atoms of each slab alone, for up to three pairs of endings. The values are those of the pair with the highest work of separation less the cost of its two cuts, which is the potential's less what the bare slabs gain in DFT. Band edges are those of the unstrained bulk crystals in HSE06, plus any spin–orbit shift from r²SCAN in VASP, lined up by the atoms' potentials in each slab's middle, and followed to the interface along any field there.", "check_against_measurements": {"summary": "The barriers were compared with published measurements on 249 pairs, whatever face was measured and with a pair's two barriers related by its measured gap, and were 0.45 eV off for electrons and 0.53 for holes (root mean square), with the largest misses on wide gaps. Their differences between two substrates under one metal beat predicting none, though for electrons only narrowly without the gaps of over 5 eV, but those between two metals on one substrate didn't: they were 0.44 eV off against 0.38, though 70% of those measured at 0.2 eV or more had the right sign. The works were compared with those of 62 pairs, mostly from liquid drops on ceramics or glass and then raised by 28% (the median by which the solid metals' calculated surface energies exceed their liquids' measured surface tensions), and were 0.76 J/m² too high on average, most of all on nitrides, SiC and diamond, and their differences were worse than predicting none (1.04 against 0.54 J/m²). The dipole is unchecked. Where two metals' barriers were calculated to differ by 0.65 eV or more, the measured difference was typically a third of that, so a ranking of metals is the calculation's, and may not hold in real contacts. The 25 electron barriers that were calculated at 0.6 eV or less, with 1.5 eV or more for holes, were 0.5 eV too low on average. About a fifth of the library was added after this comparison: most of its magnets, ordered alloys and semimetals, every crystal of over 24 atoms, and those with Pr, Nd or a noble gas. Eleven electron barriers with those metals, seven of them Cr's, were then 0.77 eV off, or 0.43 without Cr on BN, which was 2.2 eV too low. Three more were stopped unfinished.", "properties": {"electron barrier": {"bar": "missed, with an error in a change of substrate of 0.63 eV, against a bar of 0.40 and 1.31 for predicting no change", "least_change_taken_as_resolved": "0.65 eV"}, "hole barrier": {"bar": "missed, with an error in a change of substrate of 0.80 eV, against a bar of 0.40 and 1.71 for predicting no change", "least_change_taken_as_resolved": "0.8 eV"}}, "failed": {"a barrier's change between two metals on one substrate": "an error of 0.44 eV, against a bar of 0.40 and 0.38 for predicting no change", "work of separation": "an error in a change of 1.04 J/m², against a bar of 0.45 and 0.54 for predicting no change"}}, "known_limit": "Against measurements of liquid metals on crystals with a gap, this method's works of separation did worse than predicting no change. They are those of ideal, clean faces, and can be many times the measured ones, above all on diamond, SiC and nitrides.", "warnings": ["Only those faces of Si₃N₄ that have small cells were tried, so it may have one of lower energy.", "Nothing tests how far the two crystals would react in time, or whether this interface could be grown. Other faces, endings or oxygen contents can give very different values."], "caution": "Some of these results are doubtful; see the notes after them.", "substrate": {"formula": "Si3N4", "space_group": "P31c", "lattice_lengths_A": [7.744, 7.744, 5.614], "face": "(10-10)", "cells_in_the_ending": 1, "outer_planes_before_relaxing": "Si, SiN at 0.7 Å, N₄ at 1.2 Å, Si at 1.7 Å (the cut goes through a plane of Si₂, and leaves it partly filled, with Si)", "on_the_relaxed_bare_face": "each element's outermost atom lies at a depth of 0.0 Å for N and 0.4 Å for Si", "hse06_gap_eV": 6.14, "r2scan_rvv10_gap_without_spin_orbit_coupling_eV": 5.31, "spin_orbit_coupling_included": false, "bare_ionisation_energy_eV": 8.05, "bare_electron_affinity_eV": 1.91}, "film": {"formula": "Rh", "space_group": "Fm-3m", "lattice_lengths_A": [3.795, 3.795, 3.795], "face": "(110)", "cells_in_the_ending": 1, "outer_planes_before_relaxing": "Rh, Rh at 1.3 Å, Rh at 2.7 Å", "note": "The lattice lengths are the unstrained crystal's, and the bare levels the strained film's.", "bare_work_function_eV": 4.51}, "fit": "4 cells of Rh(110) on 1 of Si₃N₄(10-10), with [1-10] along [0001], in 43.5 Å² and 120 atoms; the film is strained by +4.6% and +2.0% in the plane and −1.5% along its normal", "values": {"electron_barrier_eV": 4.0, "hole_barrier_eV": 2.15, "work_of_separation_J_per_m2": 3.06, "shortest_distance_across_A": 2.06, "interface_dipole_eV": -1.39}, "standard_errors": {}, "definitions": {"electron_barrier_eV": "The substrate's conduction edge less the Fermi level.", "hole_barrier_eV": "The Fermi level less the substrate's valence edge.", "work_of_separation_J_per_m2": "The energy to part the interface into two relaxed slabs, with the film still strained.", "shortest_distance_across_A": "The shortest distance between an atom of the substrate and one of the film.", "interface_dipole_eV": "How far joining raises the film's levels against the substrate's, from where a common vacuum level puts them."}, "search": ["the learned potential PET-MAD, with D3's dispersion, relaxed 32 placings of 2 pairs of endings, and has a work of separation of 3.09 J/m² for this one", "Si₃N₄ ends, before relaxing and in one cell of its face, in Si, SiN at 0.7 Å, N₄ at 1.2 Å, Si at 1.7 Å (the cut goes through a plane of Si₂, and leaves it partly filled, with Si)"], "other_endings": ["in the same DFT with Si₃N₄ ending in N₂, Si₂N at 0.5 Å, Si at 1.1 Å, Si at 1.7 Å (the cut goes through a plane of N₄, and leaves it partly filled, with N₂), which ranks 0.55 J/m² behind: electron barrier 3.99 eV, hole barrier 2.15 eV, dipole −1.78 eV and work of separation 2.74 J/m², with a bare ionisation energy of 8.44 eV for Si₃N₄ and Rh–N nearest across (its joined cell's furthest atom, of Rh, moved 1.01 Å; less sure, for a rearranged bare slab)"], "bonding": "shortest distance across 2.06 Å (Rh–N, the film's atom first); contacts within 1.17 times their covalent radii and 0.7 Å of both atoms' shortest: Rh–N 18.4 per nm² at 2.06–2.43 Å, Rh–Si 18.4 per nm² at 2.31–2.85 Å", "structure": {"cell_A": [[5.614, 0.0, 0.0], [0.0, 7.744, 0.0], [0.0, 0.0, 44.8]], "symbols": "Si Si N N N N N Si Si Si Si N N N N N N Si Si Si Si N N N N N Si Si Si Si N N N N N Si Si Si Si N N N N N N Si Si Si Si N N N N N Si Si Si Si N N N N N Si Si Si Si N N N N N N Si Si Si Si N N N N N Si Si Rh Rh Rh Rh Rh Rh Rh Rh Rh Rh Rh Rh Rh Rh Rh Rh Rh Rh Rh Rh Rh Rh Rh Rh Rh Rh Rh Rh Rh Rh Rh Rh Rh Rh Rh Rh", "substrate_atoms": 84, "positions_from_the_learned_potential_A": [[5.57, 0.75, 7.19], [2.64, 2.34, 7.82], [1.6, 1.05, 7.33], [4.28, 1.63, 7.66], [2.19, 3.83, 7.47], [0.08, 6.88, 7.68], [2.95, 6.31, 8.04], [1.68, 7.31, 8.3], [4.45, 6.42, 8.8], [4.41, 1.58, 9.48], [2.66, 4.72, 8.78], [4.35, 4.86, 9.48], [2.89, 2.3, 9.63], [1.59, 7.73, 9.96], [4.46, 7.7, 9.98], [0.17, 2.43, 9.97], [1.47, 4.97, 10.1], [5.58, 4.11, 10.41], [1.6, 1.61, 10.5], [1.62, 6.41, 11.05], [4.44, 7.4, 11.65], [0.22, 6.51, 12.07], [3.02, 6.5, 12.05], [5.3, 3.87, 12.14], [1.53, 1.69, 12.22], [4.34, 1.16, 12.52], [5.61, 2.3, 12.79], [5.61, 5.22, 13.18], [2.81, 1.35, 13.34], [2.81, 6.17, 13.73], [1.53, 5.03, 14.0], [4.34, 5.56, 14.3], [2.49, 7.74, 14.38], [0.22, 2.66, 14.48], [3.02, 2.63, 14.5], [1.64, 3.56, 14.91], [4.45, 2.56, 15.49], [4.45, 5.5, 16.03], [2.81, 0.22, 16.06], [4.34, 1.03, 16.31], [3.02, 6.32, 16.59], [1.64, 3.87, 16.61], [4.45, 3.87, 16.61], [0.22, 6.32, 16.63], [1.53, 1.03, 16.92], [5.61, 0.22, 17.16], [1.64, 5.5, 17.19], [1.64, 2.56, 17.73], [4.45, 3.56, 18.31], [0.22, 2.63, 18.73], [3.02, 2.66, 18.75], [5.3, 0.0, 18.85], [1.53, 5.56, 18.92], [4.34, 5.03, 19.23], [5.61, 6.17, 19.5], [5.61, 1.35, 19.88], [2.81, 5.22, 20.05], [2.81, 2.3, 20.43], [1.53, 1.16, 20.7], [4.33, 1.68, 21.0], [2.47, 3.88, 21.08], [0.25, 6.53, 21.18], [3.04, 6.51, 21.19], [1.66, 7.42, 21.63], [4.47, 6.45, 22.18], [4.45, 1.64, 22.72], [2.8, 4.13, 22.76], [4.33, 4.93, 23.0], [3.02, 2.48, 23.27], [1.71, 7.74, 23.34], [4.52, 0.0, 23.3], [0.22, 2.52, 23.23], [1.55, 4.94, 23.67], [0.01, 4.14, 23.82], [1.61, 1.65, 23.78], [1.77, 6.45, 24.56], [4.54, 7.43, 25.01], [0.41, 6.68, 25.58], [3.22, 6.45, 25.52], [5.2, 3.94, 25.51], [1.46, 1.83, 25.5], [4.25, 1.36, 25.61], [5.58, 2.41, 26.24], [2.9, 2.33, 26.36], [3.51, 4.32, 37.61], [4.91, 2.39, 36.45], [0.7, 4.33, 35.1], [4.91, 2.39, 33.75], [3.5, 4.32, 32.47], [4.91, 2.37, 31.17], [3.51, 4.29, 29.79], [4.81, 2.45, 28.4], [3.54, 4.54, 26.72], [3.51, 0.45, 37.61], [4.91, 6.26, 36.45], [0.7, 0.45, 35.1], [4.91, 6.26, 33.75], [3.5, 0.45, 32.47], [4.91, 6.27, 31.18], [3.52, 0.49, 29.83], [4.97, 6.28, 28.65], [3.46, 0.14, 27.24], [0.7, 4.32, 37.61], [2.1, 2.39, 36.45], [3.51, 4.33, 35.1], [2.1, 2.39, 33.75], [0.7, 4.32, 32.47], [2.1, 2.38, 31.18], [0.64, 4.31, 29.78], [1.97, 2.45, 28.48], [0.69, 4.89, 26.95], [0.7, 0.45, 37.61], [2.1, 6.26, 36.45], [3.51, 0.45, 35.1], [2.1, 6.26, 33.75], [0.7, 0.45, 32.47], [2.1, 6.25, 31.15], [0.72, 0.51, 29.81], [2.24, 6.15, 28.59], [0.77, 0.23, 27.23]], "relaxed_positions_A": [[5.57, 0.75, 7.19], [2.64, 2.34, 7.82], [1.6, 1.05, 7.33], [4.28, 1.63, 7.66], [2.19, 3.83, 7.47], [0.08, 6.88, 7.68], [2.95, 6.31, 8.04], [1.68, 7.31, 8.3], [4.45, 6.42, 8.8], [4.41, 1.58, 9.48], [2.66, 4.72, 8.78], [4.35, 4.86, 9.48], [2.89, 2.3, 9.63], [1.59, 7.73, 9.96], [4.46, 7.7, 9.98], [0.17, 2.43, 9.97], [1.47, 4.97, 10.1], [5.58, 4.11, 10.41], [1.6, 1.61, 10.5], [1.62, 6.41, 11.05], [4.44, 7.4, 11.65], [0.22, 6.51, 12.07], [3.02, 6.5, 12.05], [5.3, 3.87, 12.14], [1.53, 1.69, 12.22], [4.34, 1.16, 12.52], [5.61, 2.3, 12.79], [5.61, 5.22, 13.18], [2.81, 1.35, 13.34], [2.81, 6.17, 13.73], [1.53, 5.03, 14.0], [4.34, 5.56, 14.3], [2.49, 7.74, 14.38], [0.22, 2.66, 14.48], [3.02, 2.63, 14.5], [1.64, 3.56, 14.91], [4.45, 2.56, 15.49], [4.45, 5.5, 16.03], [2.81, 0.22, 16.06], [4.34, 1.03, 16.31], [3.02, 6.32, 16.59], [1.64, 3.87, 16.61], [4.45, 3.87, 16.61], [0.22, 6.32, 16.63], [1.53, 1.03, 16.92], [5.61, 0.22, 17.16], [1.64, 5.5, 17.19], [1.64, 2.56, 17.73], [4.45, 3.56, 18.31], [0.22, 2.63, 18.73], [3.02, 2.66, 18.75], [5.3, 0.0, 18.85], [1.53, 5.56, 18.92], [4.34, 5.03, 19.23], [5.61, 6.17, 19.5], [5.61, 1.35, 19.88], [2.81, 5.22, 20.05], [2.81, 2.3, 20.43], [1.53, 1.16, 20.7], [4.33, 1.67, 21.0], [2.48, 3.88, 21.09], [0.24, 6.53, 21.18], [3.04, 6.51, 21.2], [1.66, 7.42, 21.63], [4.47, 6.45, 22.18], [4.44, 1.64, 22.73], [2.79, 4.13, 22.77], [4.33, 4.93, 23.02], [3.01, 2.47, 23.27], [1.71, 7.73, 23.34], [4.52, 0.01, 23.3], [0.21, 2.52, 23.26], [1.54, 4.93, 23.69], [-0.0, 4.15, 23.86], [1.6, 1.64, 23.8], [1.77, 6.45, 24.58], [4.54, 7.42, 25.02], [0.41, 6.7, 25.6], [3.21, 6.46, 25.55], [5.19, 3.94, 25.55], [1.47, 1.81, 25.52], [4.26, 1.35, 25.65], [5.59, 2.4, 26.26], [2.9, 2.33, 26.39], [3.54, 4.29, 37.65], [4.94, 2.36, 36.49], [0.73, 4.3, 35.14], [4.94, 2.36, 33.79], [3.54, 4.3, 32.51], [4.94, 2.36, 31.21], [3.54, 4.28, 29.84], [4.86, 2.4, 28.45], [3.55, 4.53, 26.79], [3.54, 0.42, 37.65], [4.94, 6.23, 36.49], [0.73, 0.43, 35.14], [4.94, 6.23, 33.79], [3.54, 0.43, 32.51], [4.94, 6.25, 31.22], [3.54, 0.46, 29.86], [5.0, 6.26, 28.68], [3.49, 0.14, 27.28], [0.73, 4.29, 37.65], [2.13, 2.36, 36.49], [3.54, 4.3, 35.14], [2.13, 2.36, 33.79], [0.73, 4.3, 32.51], [2.13, 2.36, 31.22], [0.7, 4.28, 29.82], [2.04, 2.39, 28.53], [0.71, 4.79, 27.05], [0.73, 0.42, 37.65], [2.13, 6.23, 36.49], [3.54, 0.43, 35.14], [2.13, 6.23, 33.79], [0.73, 0.43, 32.51], [2.14, 6.22, 31.19], [0.72, 0.48, 29.86], [2.22, 6.15, 28.62], [0.8, 0.23, 27.25]], "largest_force_eV_per_A": 0.076}, "notes_on_the_results": {"warnings": ["Alone, the slab of Si₃N₄ has states deep in its gap, as a face that isn't fully reconstructed does. Its bare levels, the dipole and the work may therefore be far from a real surface's, and so may the line-up where the crystals hardly bond.", "Alone, the slab of Si₃N₄ has rearranged, moving an atom of Si by 1.9 Å. Its bare levels are that slab's, and the work is measured against it."]}, "run_times": ["structure search with the learned potential PET-MAD and D3 (120 atoms): 424 s on 16 vCPUs (Intel Xeon).", "r²SCAN+rVV10 potentials and edges of a bulk crystal in our DFT code (28 atoms): 8 s on 16 vCPUs (AMD EPYC).", "HSE06 band edges of a bulk crystal in our DFT code (28 atoms): 12 s on 16 vCPUs (AMD EPYC).", "r²SCAN+rVV10 relaxation of a slab in our DFT code, 5 runs (36 to 120 atoms): 23 to 381 s each on 16 vCPUs (AMD EPYC, Intel Xeon).", "r²SCAN+rVV10 single point of a slab in our DFT code, 5 runs (36 to 120 atoms): 27 to 214 s each on 16 vCPUs (AMD EPYC)."]}